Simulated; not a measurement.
{"formula": "V11Ru", "space_group": "Immm", "property": "plasma frequency and Fermi velocity", "method": {"name": "r²SCAN", "program": "The DFT code and BoltzTraP2 26.3.1", "known_error": "In our tests on 28 metals, its plasma frequencies missed the measured ones by 13% in the median and were mostly too high, most of all in the magnets Fe and FeSn, at 1.7 and 2.6 times the measured."}, "notes": ["BoltzTraP2 interpolated the bands from 4232 irreducible k-points. The sums over the Fermi surface are at 300 K, without spin–orbit coupling. The plasma frequency is Drude's, unscreened. All electrons are taken to have one mean free path λ, which isn't calculated. Correlations that make electrons heavier are left out."], "values": {"plasma_frequency_eV": 5.88, "rms_fermi_velocity_1e5_m_per_s": 3.72, "resistivity_times_mean_free_path_1e-16_ohm_m2": 5.73, "lowest_plasma_frequency_eV": 5.03, "highest_plasma_frequency_eV": 6.67, "resistivity_times_mean_free_path_along_best_axis_1e-16_ohm_m2": 4.57, "resistivity_times_mean_free_path_along_worst_axis_1e-16_ohm_m2": 7.18}, "structure": {"cell": {"a": 4.224, "b": 5.969, "c": 12.572}, "sites": [["V", "2a", 0, 0, 0], ["V", "4h", 0, 0.2503, 0.5], ["V", "4i", 0, 0, 0.3296], ["V", "4j", 0.5, 0, 0.1651], ["V", "8l", 0, 0.25, 0.1665], ["Ru", "2d", 0.5, 0, 0.5]], "relaxed_in": "r²SCAN", "starting_structure": "a guess, made by putting other elements into another crystal's structure, and relaxing or resizing it with learned potentials"}, "ground_state": {"method": "r²SCAN", "program": "dft", "energy_above_hull_meV_per_atom": 1, "magnetic_order": "none"}, "notes_on_the_results": {"notes": ["The plasma frequency is 6.67 eV along b, 5.82 along c and 5.03 along a, with a root mean square of 5.88. On their own k-mesh, these sums have 1.26 states per eV and atom at the Fermi level.", "The resistivity times λ is 4.57 × 10⁻¹⁶ Ω m² along b, 6.04 along c and 7.18 along a, with a harmonic mean of 5.73."]}, "run_times": {"this_property": ["r²SCAN single point with band energies, 13 runs (12 atoms, 320 k-points): from 10 s (bands at 93 k-points) to 39 s (bands at 1,058 k-points) on 16 vCPUs (AMD EPYC), summing to 5.4 min.", "BoltzTraP2, band interpolation and Boltzmann transport, 4 runs (12 atoms, 14 bands): from 8 s (93 irreducible k-points) to 20 s (1,513 irreducible k-points) on 4 vCPUs (AMD EPYC), summing to 47 s.", "BoltzTraP2, band interpolation and Boltzmann transport (12 atoms, 14 bands, 4,232 irreducible k-points): 61 s on 32 vCPUs (AMD EPYC).", "Together these used 2.0 vCPU-hours."]}}